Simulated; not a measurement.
{"formula": "Pt3Cu3In2", "space_group": "Pmmm", "property": "orbital make-up of the electronic states", "method": {"name": "r²SCAN, with Löwdin's projections of the states", "program": "our DFT code", "known_error": "In our tests on 61 crystals, our DFT code and VASP agreed within 0.05 eV on a centre and 1 point on a share nine times in ten, but another choice of orbitals often changes a share by 10 to 60% of itself, and typically moves a centre by 0.1 eV, or by 0.3 for an early metal's d and 0.7 for a metal's p."}, "notes": ["Our DFT code projects the states on free atoms' orbitals, made orthogonal by Löwdin's method, and our own script averages over energy, so counts and shares are approximate.", "A shell's centre is the mean energy of the middle 80% of its filled states, over all its element's atoms, and its marks are the means around their 10% and 90% points. Its count includes its share of the bonds, so a formally empty shell has one too.", "Energies are from the Fermi level, and states are counted down to −12 eV, or −17 for In 5s and In 5p. A shell may have gaps between its marks, so its centre is a mean and needn't be a level. Weight in a distant band can pull a mark far out, and the centre too.", "Densities of states are of both spins, and are converged to about 5%, except beside narrow peaks and in dips. Those at the Fermi level are averaged over about 0.1 eV, so beside a steep edge they take in its tail.", "The rest of the states lies in shells that aren't named, such as most elements' outer s, or in no orbital, as between the atoms. Most metals' empty p shells aren't projected on, so their neighbours' counts and shares take in part of that weight.", "These states are calculated without spin–orbit coupling, which would split In 5p and Pt 5d."], "values": {"filled_shells": {"Pt 5d": {"electrons_per_atom": 9.1, "centre_eV": -3.44, "lower_mark_eV": -5.5, "upper_mark_eV": -1.5}, "Cu 3d": {"electrons_per_atom": 9.7, "centre_eV": -2.94, "lower_mark_eV": -4.4, "upper_mark_eV": -1.8}, "In 5s": {"electrons_per_atom": 1.2, "centre_eV": -6.65, "lower_mark_eV": -9.4, "upper_mark_eV": -1.2}, "In 5p": {"electrons_per_atom": 2.3, "centre_eV": -4.57, "lower_mark_eV": -7.7, "upper_mark_eV": -1.0}}, "states_at_the_fermi_level_per_eV_per_atom": 0.24, "mean_states_per_eV_per_atom_in_ranges_from_the_fermi_level": {"−1.5 to 0 eV": 0.49, "−0.3 to 0 eV": 0.26, "0 to 0.3 eV": 0.26, "0 to 1.5 eV": 0.31}, "shares_at_the_fermi_level_percent": {"Pt 5d": 30, "In 5p": 29, "Cu 3d": 17, "In 5s": 4, "the rest": 19}, "states_at_the_fermi_level_per_eV_per_atom_of_its_element": {"Pt 5d": 0.2, "Cu 3d": 0.11, "In 5s": 0.042, "In 5p": 0.29}}, "structure": {"cell": {"a": 3.993, "b": 3.946, "c": 7.648}, "sites": [["Pt", "1a", 0, 0, 0], ["Pt", "1c", 0, 0, 0.5], ["Pt", "1f", 0.5, 0.5, 0], ["Cu", "1h", 0.5, 0.5, 0.5], ["Cu", "2r", 0, 0.5, 0.2518], ["In", "2s", 0.5, 0, 0.2522]], "relaxed_in": "r²SCAN", "starting_structure": "a guess, made by putting other elements into a known structure and scaling its cell"}, "ground_state": {"method": "r²SCAN", "program": "our DFT code", "energy_above_hull_meV_per_atom": 58, "magnetic_order": "none"}, "notes_on_the_results": {"notes": ["Within 1.5 eV of the Fermi level the density of states, per eV and atom and averaged over about 0.1 eV, is highest (1.30) at the lower end of that range. Within 1.5 eV of the Fermi level it is lowest (0.24) at +0.05 eV."]}, "run_times": {"this_property": ["Our DFT code, r²SCAN single point with density of states (8 atoms, 405 k-points, 2,601-point k-mesh for the density of states): 20 s on 16 vCPUs (AMD EPYC)."]}}